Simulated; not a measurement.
{"subject": "Segregation of O to the Σ3 (111)[1-10] symmetric tilt boundary of Ta (bcc)", "series": ["Guests at the Σ3 (111)[1-10] symmetric tilt boundary of Ta (bcc), in which the guest changes", "O at the grain boundaries of Ta (bcc), in which the boundary changes", "O at the Σ3 (111)[1-10] symmetric tilt boundary of bcc metals, in which the host changes"], "method": "Plane-wave PAW r²SCAN, at a cutoff of 540 eV, with no spin–orbit coupling, zero-point energy or entropy. The periodic cell has 118 sites and one guest for every 0.76 nm² of the boundary, 9.3 Å from its images. Its size is fixed, and its second boundary, whose atoms are held, is 14.3 Å away. The learned potential PET-MAD proposed forms at the boundary from 65 starts. r²SCAN relaxed 6 of those forms, mostly the likeliest to be lowest. The perfect crystal, in a cell of 128 sites, was searched likewise. The starts had the guest both on sites and in holes, and an atom that it replaces goes to the perfect crystal. A guest beside a vacancy wasn't tried, and a large one may lie lower there. Relaxations ran to 0.015 eV/Å, looser than the program's default, on 6 k-points with a Gaussian smearing of 0.25 eV. Each energy is a single point on 30 k-points, at a smearing of 0.15 eV, with a search for lower electronic states, extrapolated to no smearing. In those the program solves a few k-points and interpolates to the rest, which isn't its default, and the search's trials take a coarser mesh. The other cells' meshes are about as dense. The other methods are such single points on r²SCAN's lowest structures, scaled to their own volume of Ta: PBEsol (510 eV, lengths × 0.9924) and RPBE (510 eV, lengths × 1.0104). Neighbours are an element's atoms up to 1.25 times as far as its nearest. A Bader charge is left out where the program warned that the basins are ill-defined. A segregation energy is a form's energy less that of the guest's lowest form in the perfect crystal, so a negative one means that the boundary binds it. Whether the guest would dissolve or precipitate isn't tested.", "known_errors": "In our tests on 14 cases in metals, twice the area moved the lowest segregation energy by 0.04 eV on average (6% of the mean size, and at most 0.20 eV), and the change in the work of separation by 0.05 eV on average (5% of the mean size, and at most 0.39 eV). Harder searches on other potentials found a form over 0.05 eV lower, in the bulk or at the boundary, in none of 40 random cases, and on the faces in 1 of 40.", "lab_check": "This sort missed its lab check, of segregation energies in metals. Differences between guests' enthalpies in one metal were off by 0.43 eV, or 139% of their measured size. The median of three of our higher-energy boundaries stood for a polycrystal. Ours is the lowest site's energy at 0 K, while a measurement is made hot, and averages over many sites.", "clean_boundary": {"method": "r²SCAN", "crystal": "bcc", "sigma": 3, "disorientation_deg": 60.0, "energy_J_m2": 1.348, "excess_volume_A": 0.2, "work_of_separation_J_m2": 4.56, "roomiest_hole_radius_A": 2.12, "roomiest_hole_radius_in_the_bulk_A": 1.85, "repeat_in_coincidence_cells": 4, "found_by": "A search of 24,973 trials on interatomic potentials, ranked by the learned PET-MAD, varied the grains' slide, the boundary's number of atoms and its repeat, at the crystal's composition. r²SCAN relaxed the lowest candidates, and this is the lowest of those that ended soundly, or the simplest that ties with it."}, "in_the_perfect_crystal": [{"form": "interstitial", "r²SCAN": {"nearest_site_of_the_clean_cell_A": 1.65, "guest_to_neighbours_A": {"Ta": [2.02, 2.02, 2.27, 2.28, 2.28, 2.28]}, "guest_Voronoi_volume_A3": 10.5, "largest_move_of_the_host_A": 0.37, "guest_Bader_charge_e": -1.43}}], "at_the_boundary": [{"form": "interstitial, 4.2 Å from the plane", "such_places_per_nm2": 7.93, "r²SCAN": {"nearest_site_of_the_clean_cell_A": 1.83, "guest_to_neighbours_A": {"Ta": [2.12, 2.14, 2.23, 2.23, 2.26, 2.26]}, "guest_Voronoi_volume_A3": 10.9, "largest_move_of_the_host_A": 0.29, "segregation_energy_eV": -0.6}}, {"form": "interstitial, 1.4 Å from the plane", "such_places_per_nm2": 7.93, "r²SCAN": {"nearest_site_of_the_clean_cell_A": 1.9, "guest_to_neighbours_A": {"Ta": [2.13, 2.15, 2.17, 2.17, 2.23, 2.23]}, "guest_Voronoi_volume_A3": 10.6, "largest_move_of_the_host_A": 0.25, "segregation_energy_eV": -0.42}}, {"form": "interstitial, on the plane", "such_places_per_nm2": 7.93, "r²SCAN": {"nearest_site_of_the_clean_cell_A": 1.45, "guest_to_neighbours_A": {"Ta": [2.09, 2.09, 2.17, 2.17, 2.21]}, "guest_Voronoi_volume_A3": 12.4, "largest_move_of_the_host_A": 0.97, "guest_Bader_charge_e": -1.4, "segregation_energy_eV": -0.16}}, {"form": "interstitial, 1.4 Å from the plane", "such_places_per_nm2": 15.86, "r²SCAN": {"nearest_site_of_the_clean_cell_A": 1.73, "guest_to_neighbours_A": {"Ta": [2.1, 2.11, 2.24, 2.25, 2.26, 2.44]}, "guest_Voronoi_volume_A3": 11.5, "largest_move_of_the_host_A": 0.39, "segregation_energy_eV": -0.15}}, {"form": "interstitial, on the plane", "such_places_per_nm2": 3.96, "r²SCAN": {"nearest_site_of_the_clean_cell_A": 1.56, "guest_to_neighbours_A": {"Ta": [2.09, 2.09, 2.17, 2.17, 2.21]}, "guest_Voronoi_volume_A3": 12.4, "largest_move_of_the_host_A": 0.84, "guest_Bader_charge_e": -1.4, "segregation_energy_eV": -0.15}}, {"form": "in place of Ta, 3.3 Å from the plane (the tightest site)", "such_places_per_nm2": 2.64, "r²SCAN": {"site_without_the_guest": {"neighbours": "11 Ta at a mean 2.89 Å", "Voronoi_volume_A3": 16.9}, "guest_off_that_site_A": 1.46, "guest_to_neighbours_A": {"Ta": [2.11, 2.11, 2.12, 2.14, 2.25]}, "guest_Voronoi_volume_A3": 12.3, "largest_move_of_the_host_A": 0.54, "segregation_energy_eV": -0.02}}], "lowest_form": {"segregation_energy_eV": {"r²SCAN": -0.6, "PBEsol": -0.61, "RPBE": -0.57}, "agreement": "The methods agree on the sign. In r²SCAN, PBEsol and RPBE the boundary binds the guest. They span 0.04 eV, or 7% of the largest."}, "cohesion": {"method": "The cell is parted at the weakest cut that was found for the clean boundary (others may be as weak) by 13 Å of vacuum, with a dipole correction, and relaxed. The change in the work of separation is the guest's energy on the faces less that in its lowest form at the boundary (Rice and Wang's measure), so a positive one strengthens it and a negative one embrittles it. This is ideal brittle parting, with no plasticity, and it matters only as far as the guest gathers there. r²SCAN relaxed 6 of the potential's forms on the faces.", "lab_check": "This sort passed its lab check, of the sign of a guest's effect on cohesion in metals. Most of those measurements are loose, and the size of the change is unchecked.", "doubts": ["Some of these results are doubtful; see the notes after them."], "with_the_guest_in_its_lowest_form_on_or_just_under_either_face": {"form": "added, 0.2 Å beyond the outermost plane of a face", "r²SCAN": {"guest_to_neighbours_A": {"Ta": [2.01, 2.03, 2.1]}, "largest_move_of_the_host_A": 0.37, "guest_Bader_charge_e": -1.28, "change_in_work_function_eV": 0.07, "segregation_energy_eV": -1.15}, "change_in_work_of_separation_eV_per_guest": {"r²SCAN": -0.55, "PBEsol": -0.55, "RPBE": -0.84}, "at_this_coverage": {"r²SCAN": {"J_m2": -0.12, "percent_of_the_clean_work": -2.6}}, "agreement": "The methods agree on the sign. In r²SCAN, PBEsol and RPBE it lowers the work of separation of the boundary. They span 0.29 eV, or 35% of the largest."}, "with_the_guest_left_where_that_cut_finds_it": "That cut misses the guest, which stays 4.4 Å under a face.", "notes_on_the_results": {"doubts": ["In r²SCAN, on the faces, the cell without the guest is magnetic, which may be an artefact."]}}, "structure": {"about": "The lowest form at the boundary, relaxed in r²SCAN, in Å, from the guest outwards. The boundary is normal to z.", "cell": [[9.347, 0.0, 0.0], [4.674, 8.095, 0.0], [0.0, 0.0, 28.55]], "atoms": "O 0.00 0.00 0.00; Ta 1.47 -0.85 -1.27; Ta -1.20 0.69 1.64; Ta 1.31 -0.75 1.64; Ta -1.05 0.61 -1.88; Ta -1.06 -1.99 -0.14; Ta 1.19 1.91 -0.14; Ta 1.29 2.06 2.71; Ta -1.14 -2.15 2.71; Ta -3.44 -0.73 -1.08; Ta -1.09 3.34 -1.08; Ta 1.21 -3.44 0.83; Ta 3.58 0.67 0.83; Ta -1.06 -2.08 -2.98; Ta 1.27 1.96 -2.98; Ta -3.41 1.97 -0.12; Ta -1.12 3.48 1.72; Ta -3.57 -0.77 1.72; Ta 0.34 -0.20 4.15; Ta 1.27 -3.47 -2.06; Ta 3.64 0.64 -2.06; Ta 1.28 -0.74 -4.00; Ta -3.40 -3.43 0.86; Ta -3.41 1.97 -2.97; Ta -2.62 -0.20 4.19; Ta -1.14 2.36 4.19; Ta -1.07 0.62 -4.79; Ta 3.58 3.33 -1.16; Ta 3.55 3.35 1.59; Ta -3.40 -3.43 -2.01; Ta -3.39 -0.72 -3.93; Ta -1.07 3.30 -3.93; Ta 3.53 0.45 4.17; Ta 1.37 -3.28 4.17; Ta -5.72 -2.10 -0.10; Ta 1.28 -3.42 -4.89; Ta 3.61 0.61 -4.89; Ta -1.12 -2.15 5.65; Ta 1.30 2.04 5.65; Ta -1.08 -2.12 -5.82; Ta 1.29 2.00 -5.82; Ta 3.59 3.32 -4.04; Ta -3.64 -3.30 4.15; Ta 3.53 3.35 4.19; Ta 5.76 2.07 2.72; Ta -5.81 -2.04 2.75; Ta -5.73 -2.08 -2.98; Ta 1.33 -0.77 6.62; Ta -3.44 -3.41 -4.86; Ta 1.23 -0.71 -6.83; Ta -1.11 0.64 6.86; Ta -3.45 1.99 -5.82; Ta -1.11 3.47 6.63; Ta -3.56 -0.77 6.63; Ta -1.08 0.62 -7.53; Ta -3.38 -0.71 -6.81; Ta -1.08 3.28 -6.81; Ta -5.79 -2.06 5.60; Ta 3.56 0.68 7.49; Ta 1.20 -3.42 7.49; Ta 5.79 2.05 5.66; Ta 3.56 3.34 6.79; Ta -5.75 -2.08 -5.86; Ta 1.37 -3.37 -7.67; Ta 3.60 0.50 -7.67; Ta -1.11 -2.02 8.47; Ta 1.20 1.97 8.47; Ta 3.60 3.32 -7.44; Ta -3.42 -3.42 7.49; Ta -1.08 -1.97 -8.64; Ta 1.17 1.93 -8.64; Ta -3.53 -3.36 -7.66; Ta -3.41 1.97 8.47; Ta -3.33 1.93 -8.64; Ta 1.26 -0.72 9.41; Ta -3.46 -0.72 9.41; Ta -1.10 3.36 9.41; Ta -1.08 0.63 -10.12; Ta 1.42 -0.82 -10.12; Ta -1.10 0.64 10.23; Ta -5.78 -2.06 8.45; Ta -5.76 -2.07 -8.70; Ta 3.57 3.34 9.51; Ta -3.59 -0.82 -10.12; Ta -1.08 3.52 -10.12; Ta 0.39 -3.92 -10.12; Ta 3.59 1.62 -10.12; Ta 3.57 0.64 10.36; Ta 1.23 -3.41 10.36; Ta -2.56 -3.92 -10.12; Ta -3.44 -3.41 10.36; Ta -1.10 -2.06 11.31; Ta 1.24 1.98 11.31; Ta -1.08 -1.97 -11.59; Ta 1.17 1.93 -11.59; Ta -3.44 1.99 11.31; Ta -3.33 1.93 -11.59; Ta 1.24 -0.71 12.25; Ta -3.43 -0.71 12.25; Ta -1.10 3.33 12.25; Ta -1.09 0.63 -12.71; Ta -5.77 -2.06 11.31; Ta -5.76 -2.07 -11.54; Ta 3.59 0.50 -12.57; Ta 1.36 -3.36 -12.57; Ta -1.10 0.63 13.10; Ta 3.58 3.33 12.38; Ta -3.53 -3.36 -12.57; Ta 1.22 -0.70 -13.42; Ta 3.58 0.61 13.20; Ta 1.26 -3.40 13.20; Ta 3.59 3.33 -12.80; Ta -1.09 3.29 -13.43; Ta -3.40 -0.70 -13.43; Ta -3.45 -3.40 13.20; Ta -1.09 -2.10 14.14; Ta 1.28 2.00 14.14; Ta -3.46 2.00 14.14; Ta -5.77 -2.07 14.16"}, "run_times": ["relaxations with the learned potential PET-MAD, which propose the guest's sites, 4 runs (118 to 128 atoms): 109 to 225 s each on 16 vCPUs (Intel Xeon).", "r²SCAN relaxation (128 atoms): 378 s on 8 vCPUs (AMD EPYC 9755).", "r²SCAN relaxation, in which at least one calculation stopped for want of memory, 13 runs: 268 to 1,864 s each on 8 vCPUs (AMD EPYC 9755, Intel Xeon).", "r²SCAN relaxation, 10 runs (118 to 129 atoms): 285 to 1,435 s each on 16 vCPUs (AMD EPYC, Intel Xeon, Intel Xeon 6975P-C).", "r²SCAN single point, with a search for lower electronic states, in the DFT code, 3 runs (118 to 129 atoms): 1,081 to 4,544 s each on 16 vCPUs (AMD EPYC, Intel Xeon).", "PBEsol stresses of the perfect crystal, for its lattice, in the DFT code (1 atoms): 38 s on 16 vCPUs (Intel Xeon).", "PBEsol single point, with a search for lower electronic states, in the DFT code, 2 runs (128 to 129 atoms): 416 to 481 s each on 16 vCPUs (AMD EPYC, Intel Xeon).", "RPBE stresses of the perfect crystal, for its lattice, in the DFT code (1 atoms): 9 s on 16 vCPUs (Intel Xeon).", "RPBE single point, with a search for lower electronic states, in the DFT code, 2 runs (128 to 129 atoms): 619 to 913 s each on 16 vCPUs (Intel Xeon).", "r²SCAN relaxation, 12 runs (117 to 119 atoms): 17 to 186 s each on one H100.", "r²SCAN single point, with a search for lower electronic states, in the DFT code, 10 runs (118 to 119 atoms): 82 to 356 s each on one H100.", "PBEsol single point, with a search for lower electronic states, in the DFT code, 5 runs (118 to 119 atoms): 37 to 77 s each on one H100.", "RPBE single point, with a search for lower electronic states, in the DFT code, 5 runs (118 to 119 atoms): 38 to 92 s each on one H100."]}